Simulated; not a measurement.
{"title": "Ordered monolayers of R–SO₃H (R = octadecyl) on bare Rh(111)", "method": "Plane-wave PAW DFT in VASP 6.6.1, at 0 K with no vibrations. rev-vdW-DF2 relaxed the structures, and r²SCAN+rVV10, optB88-vdW and BEEF-vdW are single points on those. The three vdW-DFs use VASP's recommended PAW datasets at 500 eV, and r²SCAN+rVV10 harder ones at 600 eV. The single points have real-space projectors, a dipole correction and on a metal a finer mesh of k-points than the relaxations. Smearing is Gaussian, of 0.15 eV on a metal and otherwise 0.03, and energies are extrapolated to none. At each density, rigid molecules with extended chains were packed from random starts, the learned potential PET-MAD-S with D3 relaxed and varied the best of those, and DFT relaxed the lowest few. The free molecule is the lowest of up to four conformers, with its chain extended.", "known_errors": "This kind of calculation missed our marks against measured monolayers, each of which was compared at its measured density, or else at the one with the lowest energy per molecule. For 33 layers the change of work function was off by 0.5 to 0.6 eV (69 to 87%, by the functional), mostly too negative, which is about as poor as guessing one value. Only 8 of those were measured from a clean face, and there rev-vdW-DF2 was off by 0.4 eV (56%). The tilts of 22 were off by 23° (109%), mostly too large. The thicknesses of 13 were off by 18%, and the densities of 18 by 19%, both mostly too small. The energies are unchecked. A second, harder search of 55 random layers found a packing over 0.1 eV lower for 3 of them, by up to 0.3 eV (16%). It moved their changes of work function, which depend strongly on the packing, by about 0.14 eV (12%) on average, and by up to 1.6 eV. Finer k-points moved 16 layers' energies by at most 0.02 eV (0.3% on average). The layer is a perfect crystal with at most three molecules in its cell, on a flat face. So small a cell can space the heads unevenly, which overstates a layer's crowding. A real layer has disordered chains, domains and pinholes, and may rebuild the face, as thiolates do on Cu, Ag and Au by binding adatoms. The search started from the stated form of the head, with acidic protons free to move, so another form may be lower. No barrier to forming the layer, or to its falling apart, was calculated. The energies leave out the entropy that a gas loses on binding, and any solvent, so they don't by themselves say which density forms. ", "face": {"name": "bare Rh(111)", "made": "The slab was cut from the bulk crystal, with 4 atomic layers. The lowest 2 are held at the bulk's places. It keeps the lattice constants of r²SCAN+rVV10, and was relaxed again in each layer's own cell.", "caveat": "In r²SCAN+rVV10 this slab is slightly lower with weak magnetic moments, which are probably an artefact of the functional."}, "molecule": {"formula": "C₁₈H₃₈O₃S", "smiles": "OS(=O)(=O)CCCCCCCCCCCCCCCCCC", "R": "octadecyl"}, "equation": "R–SO₃H → RSO₃* + ½ H₂", "notation": "* marks what is on the face, and a negative energy is downhill from the clean face and the gas. A tilt is from the face's normal, and the thickness runs from the clean face's highest atom to each molecule's highest, both other than H, and is averaged over the cell's molecules. The change of work function is that of the vacuum level over the face, against that under the slab.", "layers": [{"molecules_per_nm²": 4.6, "area_per_molecule_Å²": 21.7, "molecules_in_the_cell": 2, "k_points": "5×9", "energy_of_the_equation_per_molecule_eV": {"rev-vdW-DF2": -2.6, "r²SCAN+rVV10": -2.97, "optB88-vdW": -3.36, "BEEF-vdW": -1.67}, "energy_per_area_in_rev-vdW-DF2_eV_per_nm²": -11.9, "change_of_work_function_eV": {"rev-vdW-DF2": -1.39, "r²SCAN+rVV10": -1.28, "optB88-vdW": -1.34, "BEEF-vdW": -1.15}, "work_function_of_the_clean_slab_eV": {"rev-vdW-DF2": 5.46, "r²SCAN+rVV10": 5.25, "optB88-vdW": 5.46, "BEEF-vdW": 5.36}, "tilt_of_each_tail_degrees": [40, 39], "thickness_Å": 20.8, "gauche_bonds_within_the_cell's_tails": 0, "each_molecule's_bonds_to_the_face_Å": ["O–Rh 2.15, O–Rh 2.21, O–Rh 2.23", "O–Rh 2.11, O–Rh 2.12"], "packings_relaxed_with_the_potential": 80, "DFT's_other_packings_above_it_eV_per_molecule": [0.05, 0.1]}, {"molecules_per_nm²": 4.02, "area_per_molecule_Å²": 24.9, "molecules_in_the_cell": 1, "k_points": "9×9", "energy_of_the_equation_per_molecule_eV": {"rev-vdW-DF2": -2.6, "r²SCAN+rVV10": -2.97, "optB88-vdW": -3.32, "BEEF-vdW": -1.92}, "energy_per_area_in_rev-vdW-DF2_eV_per_nm²": -10.4, "change_of_work_function_eV": {"rev-vdW-DF2": -2.67, "r²SCAN+rVV10": -2.61, "optB88-vdW": -2.63, "BEEF-vdW": -2.43}, "work_function_of_the_clean_slab_eV": {"rev-vdW-DF2": 5.47, "r²SCAN+rVV10": 5.24, "optB88-vdW": 5.45, "BEEF-vdW": 5.35}, "tilt_of_each_tail_degrees": [45], "thickness_Å": 19.4, "gauche_bonds_within_the_cell's_tails": 0, "each_molecule's_bonds_to_the_face_Å": ["O–Rh 2.17, O–Rh 2.22, O–Rh 2.27"], "packings_relaxed_with_the_potential": 80, "DFT's_other_packings_above_it_eV_per_molecule": [0.02, 0.02]}, {"molecules_per_nm²": 3.22, "area_per_molecule_Å²": 31.1, "molecules_in_the_cell": 1, "k_points": "6×9", "energy_of_the_equation_per_molecule_eV": {"rev-vdW-DF2": -2.49, "r²SCAN+rVV10": -2.76, "optB88-vdW": -3.23, "BEEF-vdW": -1.94}, "energy_per_area_in_rev-vdW-DF2_eV_per_nm²": -8.0, "change_of_work_function_eV": {"rev-vdW-DF2": -0.25, "r²SCAN+rVV10": -0.14, "optB88-vdW": -0.2, "BEEF-vdW": -0.06}, "work_function_of_the_clean_slab_eV": {"rev-vdW-DF2": 5.46, "r²SCAN+rVV10": 5.25, "optB88-vdW": 5.46, "BEEF-vdW": 5.37}, "tilt_of_each_tail_degrees": [55], "thickness_Å": 16.3, "gauche_bonds_within_the_cell's_tails": 0, "each_molecule's_bonds_to_the_face_Å": ["O–Rh 2.10, O–Rh 2.12"], "packings_relaxed_with_the_potential": 80, "DFT's_other_packings_above_it_eV_per_molecule": [0.0, 0.07]}], "between_the_densities": {"molecules_per_nm²_with_the_lowest_energy_per_molecule": {"rev-vdW-DF2": 4.6, "r²SCAN+rVV10": 4.02, "optB88-vdW": 4.6, "BEEF-vdW": 3.22}, "one_density_is_within_0.05_eV_of_the_lowest_in_every_method": true, "energy_of_each_added_molecule_eV": {"from 3.22 to 4.02 per nm²": {"rev-vdW-DF2": -3.0, "r²SCAN+rVV10": -3.8, "optB88-vdW": -3.7, "BEEF-vdW": -1.9}, "from 4.02 to 4.60 per nm²": {"rev-vdW-DF2": -2.6, "r²SCAN+rVV10": -2.9, "optB88-vdW": -3.6, "BEEF-vdW": 0.1}}, "note": "An added molecule's energy is a small difference between two layers, which magnifies their errors several times."}, "structure_of_one_layer": {"molecules_per_nm²": 4.6, "cell_Å": [[-6.696, -6.959, 0.0], [4.018, -2.32, 0.0], [0.0, 0.0, 54.0]], "atoms_Å": ["Rh 2.68 -3.09 1.00 held", "Rh 0.00 -1.55 3.19 held", "Rh 1.33 -2.31 5.37", "Rh 2.69 -3.09 7.48", "Rh 0.00 -3.09 1.00 held", "Rh 1.34 -3.87 3.19 held", "Rh -1.34 -2.33 5.37", "Rh 0.01 -3.09 7.57", "Rh -2.68 -7.73 1.00 held", "Rh -5.36 -6.19 3.19 held", "Rh -4.02 -6.96 5.37", "Rh -2.67 -7.74 7.56", "Rh 1.34 -0.77 1.00 held", "Rh 2.68 -1.55 3.19 held", "Rh 0.00 0.00 5.37", "Rh 1.32 -0.79 7.57", "Rh -1.34 -5.41 1.00 held", "Rh 0.00 -6.19 3.19 held", "Rh -2.68 -4.64 5.36", "Rh -1.34 -5.41 7.48", "Rh -4.02 -5.41 1.00 held", "Rh -2.68 -6.19 3.19 held", "Rh -1.34 -6.97 5.37", "Rh -4.01 -5.38 7.54", "Rh -2.68 -3.09 1.00 held", "Rh -1.34 -3.87 3.19 held", "Rh -0.00 -4.64 5.35", "Rh -2.67 -3.09 7.55", "O -4.03 -5.48 9.68", "S -4.04 -6.89 10.16", "O -5.27 -7.63 9.79", "O -2.81 -7.63 9.76", "C -4.00 -6.77 11.94", "C -2.72 -6.09 12.44", "C -2.49 -6.37 13.93", "C -1.16 -5.82 14.44", "C -0.88 -6.16 15.90", "C 0.47 -5.64 16.40", "C 0.76 -5.97 17.86", "C 2.11 -5.46 18.35", "C 2.39 -5.77 19.82", "C 3.75 -5.25 20.30", "C 4.03 -5.55 21.77", "C 5.39 -5.03 22.25", "C 5.67 -5.32 23.72", "C 7.02 -4.80 24.21", "C 7.29 -5.10 25.68", "C 8.63 -4.57 26.18", "C 8.91 -4.89 27.65", "C 10.23 -4.30 28.15", "H -4.08 -7.80 12.30", "H -4.92 -6.23 12.22", "H -2.77 -5.01 12.24", "H -1.86 -6.46 11.86", "H -2.51 -7.47 14.10", "H -3.32 -5.96 14.53", "H -0.33 -6.20 13.80", "H -1.14 -4.72 14.30", "H -1.69 -5.75 16.54", "H -0.92 -7.26 16.04", "H 1.28 -6.05 15.76", "H 0.51 -4.54 16.26", "H 0.71 -7.07 18.01", "H -0.05 -5.56 18.50", "H 2.16 -4.36 18.20", "H 2.91 -5.88 17.72", "H 2.35 -6.87 19.98", "H 1.59 -5.35 20.45", "H 4.55 -5.68 19.67", "H 3.80 -4.16 20.14", "H 3.99 -6.65 21.94", "H 3.23 -5.12 22.40", "H 6.19 -5.46 21.62", "H 5.43 -3.93 22.08", "H 5.62 -6.42 23.89", "H 4.86 -4.90 24.34", "H 7.83 -5.23 23.59", "H 7.06 -3.70 24.04", "H 7.24 -6.19 25.85", "H 6.48 -4.67 26.30", "H 8.67 -3.47 26.03", "H 9.45 -4.98 25.56", "H 8.07 -4.50 28.27", "H 8.90 -5.98 27.80", "H 10.23 -3.20 28.08", "H 11.07 -4.67 27.54", "H 10.43 -4.57 29.20", "O -0.19 -4.76 11.55", "S 0.71 -4.30 10.51", "O 1.22 -5.42 9.66", "O 0.10 -3.21 9.68", "C 2.14 -3.58 11.31", "C 2.40 -4.21 12.68", "C 3.66 -3.63 13.32", "C 3.86 -4.05 14.77", "C 5.16 -3.49 15.36", "C 5.38 -3.82 16.83", "C 6.71 -3.28 17.36", "C 6.96 -3.59 18.84", "C 8.31 -3.05 19.34", "C 8.58 -3.36 20.81", "C 9.93 -2.84 21.30", "C 10.21 -3.14 22.77", "C 11.56 -2.61 23.25", "C 11.85 -2.90 24.72", "C 13.21 -2.37 25.16", "C 13.53 -2.62 26.64", "C 14.89 -2.06 27.05", "C 15.21 -2.23 28.53", "H 1.89 -2.51 11.39", "H 2.98 -3.69 10.62", "H 2.51 -5.30 12.57", "H 1.52 -4.03 13.33", "H 3.63 -2.52 13.27", "H 4.53 -3.93 12.72", "H 3.00 -3.71 15.38", "H 3.87 -5.15 14.84", "H 6.02 -3.88 14.77", "H 5.18 -2.39 15.22", "H 4.55 -3.41 17.44", "H 5.35 -4.91 16.98", "H 6.75 -2.18 17.21", "H 7.54 -3.69 16.75", "H 6.92 -4.68 19.00", "H 6.15 -3.16 19.45", "H 8.35 -1.96 19.18", "H 9.12 -3.48 18.72", "H 7.77 -2.93 21.43", "H 8.53 -4.46 20.97", "H 9.97 -1.74 21.14", "H 10.73 -3.26 20.67", "H 9.40 -2.71 23.40", "H 10.16 -4.24 22.94", "H 11.60 -1.52 23.07", "H 12.36 -3.05 22.62", "H 11.06 -2.47 25.35", "H 11.81 -4.00 24.89", "H 13.26 -1.28 24.96", "H 14.01 -2.82 24.54", "H 13.49 -3.70 26.85", "H 12.74 -2.16 27.27", "H 15.68 -2.55 26.44", "H 14.94 -0.99 26.79", "H 15.19 -3.30 28.83", "H 14.46 -1.71 29.16", "H 16.20 -1.83 28.79"]}, "run_times": ["rev-vdW-DF2 relaxation of a molecule in VASP, with the learned potential PET-MAD-S choosing the steps, 3 runs (60 atoms): 833 to 1,070 s each on 32 vCPUs (AMD EPYC).", "single points of a molecule in VASP, in rev-vdW-DF2, optB88-vdW, BEEF-vdW (60 atoms): 626 s on 32 vCPUs (AMD EPYC).", "single points of a molecule in VASP, in r²SCAN+rVV10 (60 atoms): 760 s on 32 vCPUs (AMD EPYC).", "rev-vdW-DF2 relaxation of a molecule in VASP, with the learned potential PET-MAD-S choosing the steps (2 atoms): 160 s on 8 vCPUs (AMD EPYC).", "single points of a molecule in VASP, in rev-vdW-DF2, optB88-vdW, BEEF-vdW (2 atoms): 206 s on 8 vCPUs (AMD EPYC).", "single points of a molecule in VASP, in r²SCAN+rVV10 (2 atoms): 183 s on 8 vCPUs (AMD EPYC).", "search over packings with the learned potential PET-MAD-S and D3 (146 atoms): 1,030 s on 32 vCPUs (AMD EPYC).", "rev-vdW-DF2 relaxation in VASP, with the learned potential PET-MAD-S choosing the steps, 9 runs (75 to 146 atoms): 1,734 to 11,712 s each on 32 vCPUs (AMD EPYC).", "rev-vdW-DF2 relaxation in VASP, with the learned potential PET-MAD-S choosing the steps, 7 runs (16 to 28 atoms): 1,296 to 4,828 s each on 16 vCPUs (AMD EPYC, Intel Xeon).", "single points in VASP, in rev-vdW-DF2, optB88-vdW, BEEF-vdW, 4 runs (75 to 146 atoms): 3,034 to 11,633 s each on 32 vCPUs (AMD EPYC, Intel Xeon).", "single points in VASP, in r²SCAN+rVV10, 6 runs (16 to 146 atoms): 5,041 to 19,582 s each on 32 vCPUs (AMD EPYC, Intel Xeon).", "single points in VASP, in rev-vdW-DF2, with spin, 3 runs (75 to 146 atoms): 1,998 to 3,836 s each on 32 vCPUs (AMD EPYC, Intel Xeon).", "single points in VASP, in rev-vdW-DF2, optB88-vdW, BEEF-vdW, 4 runs (16 to 28 atoms): 2,931 to 5,908 s each on 16 vCPUs (AMD EPYC).", "search over packings with the learned potential PET-MAD-S and D3, 2 runs (75 to 79 atoms): 410 to 447 s each on 16 vCPUs (Intel Xeon)."]}